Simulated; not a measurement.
{"formula": "MgPd7Pt4", "space_group": "P-1", "property": "electric field gradients and quadrupole couplings", "method": {"name": "r²SCAN", "program": "dft", "known_error": "In our tests on 74 crystals, 83 quadrupole couplings of various elements lay typically 10% from the measured ones, and within 25% four times in five, though small ones can be far off."}, "notes": ["Spin–orbit coupling is left out, which can move the gradients at and beside Pt. In our tests it moved some heavy elements' by next to nothing, and Bi's in Bi₂Se₃ by over half."], "caution": "Some of these results are doubtful; see the notes after them.", "structure": {"cell": {"a": 4.794, "b": 5.524, "c": 7.367, "alpha": 101.49, "beta": 108.87, "gamma": 90.14}, "sites": [["Mg", "1a", 0, 0, 0], ["Pd", "1c", 0, 0.5, 0], ["Pd", "2i", 0.0035, 0.6686, 0.6715], ["Pd", "2i", 0.4967, 0.0812, 0.3307], ["Pd", "2i", 0.499, 0.2497, 0.9984], ["Pt", "2i", 0.0044, 0.1692, 0.6682], ["Pt", "2i", 0.497, 0.5835, 0.3331]], "relaxed_in": "r²SCAN", "starting_structure": "a guess, made by putting other elements into another crystal's structure, and relaxing or resizing it with learned potentials"}, "values": {"sites": null}, "ground_state": {"method": "r²SCAN", "program": "dft", "energy_above_hull_meV_per_atom": 18, "magnetic_order": "none"}, "notes_on_the_results": {"notes": ["The gradients are for atoms at rest. Vzz is the tensor's principal value of largest size, in 10²¹ V/m², and η its asymmetry. A site's number counts its element's sites in the structure's order. None is given as a value, since a gradient at Pt didn't settle.", "The gradient at Pt1 didn't settle, since its Vzz of about +0.54 changes by 0.41 on a coarser mesh of k-points.", "At Pt2, Vzz = +1.92 at 42° to its shortest bond (to Pt) and η = 0.33. A coarser mesh of k-points changes it by 24%.", "By Löwdin's projections, Pt2's d orbitals hold 8.96 electrons, and dxy + dx²−y² − (dxz + dyz)/2 − dz² is +0.06, with z along the axis of Vzz. These counts move charge from anions to cations, so they compare only between sites with like neighbours, and to about 0.03 electron. A positive imbalance makes Vzz more positive, but uneven p orbitals, which aren't counted, often outweigh it.", "Vzz at other sites: Mg −0.35, Pd1 +3.25, Pd2 +1.36, Pd3 −1.94, Pd4 +0.96.", "At another element's site that isn't called unsure, a coarser mesh of k-points may change the gradient by up to a quarter, or by 0.04 × 10²¹ V/m² where it is small."]}, "run_times": {"this_property": ["r²SCAN single point with electric field gradients, 2 runs (12 atoms, 800 eV cutoff): 47 s (540 k-points) and 90 s (1,056 k-points) on 16 vCPUs (AMD EPYC).", "r²SCAN single point (12 atoms, 540 k-points): 48 s on 16 vCPUs (AMD EPYC).", "Together these used 49 vCPU-minutes."]}}